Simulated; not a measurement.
{"formula": "P2O3", "space_group": "P2_1", "property": "Bader charges", "method": {"name": "r²SCAN+rVV10, with Bader's analysis of the density", "program": "our DFT code", "known_error": "In our tests on over 100 crystals, our DFT code's and VASP's mean charges of an element differed by 0.01 e in the median, and by about 0.3 e at most, in perchlorates, where our DFT code's match a calculation with all the electrons."}, "notes": ["A Bader charge is not an oxidation state: in a salt it's usually smaller, and in an alloy it also counts how the atoms share the space.", "Our own script averages the atoms' charges, and gives any maximum of the density on a bond between two like atoms of a non-metal or metalloid to those atoms.", "The remaining notes are on the crystal's structure and ground state.", "The gap in r²SCAN+rVV10 is typically 20 to 30% too narrow, by our tests."], "caution": "The crystal's structure or ground state is in some doubt; see the notes after the results.", "values": {"mean_charges_e": {"P": 2.35, "O": -1.56}, "mean_basin_volumes_Å3": {"P": 13.2, "O": 14.5}}, "structure": {"cell": {"a": 7.962, "b": 4.416, "c": 8.155, "beta": 102.82}, "sites": [["P", "2a", 0.0899, 0, 0.1129], ["P", "2a", 0.1214, 0.5478, 0.5689], ["P", "2a", 0.3793, 0.9051, 0.9291], ["P", "2a", 0.4102, 0.432, 0.387], ["O", "2a", 0.0496, 0.8916, 0.556], ["O", "2a", 0.038, 0.2123, 0.9405], ["O", "2a", 0.2367, 0.5827, 0.4232], ["O", "2a", 0.2687, 0.866, 0.0782], ["O", "2a", 0.442, 0.2538, 0.9586], ["O", "2a", 0.4538, 0.2072, 0.5547]], "relaxed_in": "r²SCAN+rVV10", "starting_structure": "a guess, made by putting other elements into another crystal's structure, and relaxing or resizing it with learned potentials"}, "ground_state": {"method": "r²SCAN+rVV10", "program": "our DFT code", "energy_above_hull_meV_per_atom": 165, "magnetic_order": "none"}, "notes_on_the_results": {"notes": ["The remaining notes are on the crystal's structure and ground state.", "The crystal's relaxation moved far from the starting structure."]}, "run_times": {"this_property": ["Our DFT code, r²SCAN+rVV10 single point with Bader charges (20 atoms, 144 k-points): 21 s on 16 vCPUs (AMD EPYC)."]}}